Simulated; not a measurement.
{"what": "One Ar atom of 75 eV hits bare Si(100), with buckled dimers (p(2×2)), after adding 13.5 F per nm², along the normal, as an ion from a plasma would", "aimed_at": "a point 0.1 Å from the highest atom, which is F", "series": "Other records change one of the energy, the projectile, the angle, the aim and the surface.", "method": "Born–Oppenheimer dynamics on r²SCAN forces from plane-wave PAW DFT in VASP, at a cutoff of 400 eV, with the PAW files Si_GW, H_GW, F_GW_new and Ar_GW, the Γ point, Gaussian smearing of 0.08 eV and no dipole correction. Our script moved the atoms by velocity Verlet, with a varying time step. The slab was relaxed in r²SCAN, to forces of 0.04 eV/Å, and starts at rest, with no thermal or zero-point motion. The Ar arrives as a neutral atom with 75 eV far from the surface, and stands for an ion that has been neutralised on its way in. The atoms at the slab's back are on weak springs, with friction and a mass of at least 16 daltons, so that they take up the shock as a deep solid would. Atoms over 6.1 Å to the side of the first contact have a weaker friction, which takes up what would have spread sideways, unless the projectile has touched them or they're off their sites. Spin-polarised states are tried as atoms come loose. They're also tried every 70 steps while a bond is broken. From 91 fs on, up to 32 more trials come every four steps while a recoil of B, C, N, O, S, Se, Mo or W that has been torn from its bonds has no moment, or has come back with a high spin (when a lower one is tried), and up to 20 of them every ten steps while a bond is broken and there's no spin. A torn recoil counts as loose. If a trial's state is lower, and the atom or group that gains the moment is loose, that gets the difference back as motion, having been pulled back by too high a state. Otherwise the difference is lost. Whatever comes clear of the slab is taken out of the cell, and its energy is corrected for the rest of its way by calculating it and the slab apart. The run ends 60 fs after the last atom had 1 eV or was on its way out, or at a limit of time or steps. It goes on for up to 510 fs after the hardest collision while a halogen, or a projectile heavier than He, is driven in and most of the energy is potential, since it may then rebound. If a bond has changed, an atom other than H is over 2 Å from its place, or the slab has gained or lost an atom, it's then relaxed with its back held, which is a sudden quench. Any fall to another spin state that VASP made by itself, between trials, counts in the total's error.", "surface": "The slab was cut from the bulk crystal, with 7 atomic layers and an H-capped back. The lowest 2 layers and their H are held. The p(2×2) buckling stands in for the real face's closely related c(4×2). The modified layer is the lowest of 15,369 structures that a search on learned potentials tried, of which r²SCAN+rVV10 in our DFT code relaxed and ranked the best. It needn't be the form that a plasma leaves. For this impact it was repeated sideways, to 2 times the area. The cell is Si₁₁₂F₃₂H₃₂, over 236 Å², and 10.9 Å thick. Here only 64 atoms count as its back, and the rest are free. Before the impact, as judged by distance, 32 of the cell's 32 F atoms are already bonded to the host (as 4 SiF, 8 SiF₂ and 4 SiF₃).", "known_errors": "This is one trajectory, and no yield or mean. The first collision changes smoothly with the aim and the energy, but what leaves and what damage stays can change wholly with a shift of a few tenths of an Å, as a real surface's vibrations would bring. The surface is undamaged, where one under a plasma is soon disordered. The electrons stay in their ground state, so an ion's neutralisation energy and any heating of the electrons are left out. Along the part of its path that lies no more than 1 Å outside the slab, Lindhard and Scharff's formula puts the projectile's loss to them at 0.9 eV (1% of its energy), which is only a rough guide for so slow an atom. The usual cells' sizes and frictions were tested with the learned potential NEP89 and a ZBL repulsion, on 780 impacts of Ar at 25 to 75 eV on 13 surfaces, against cells of about 800 to 1,500 atoms, which for the amorphous ones were wider but no deeper. The projectile's fate was the same in 97%, and the energy that it kept differed by a mean 0.4% of the impact's. Where either cell lost an atom off its top, both lost as many in about 70%. The counts of broken bonds differed by 28% of their mean. This sort of impact hasn't been checked against measurements.", "depths": "Depths count down from the host's top, which is the highest atom of its own elements in the slab at rest, outside any loose molecule, and are negative above that. Bonds are judged by distance.", "first_atoms_near_the_line_of_flight_in_r²SCAN": [{"atom": "F", "depth_Å": -0.98, "off_the_line_by_Å": 0.1, "bonded_to": "1 Si", "its_shortest_bond_Å": 1.6, "Bader_charge_e": -0.84}, {"atom": "Si", "depth_Å": 0.19, "off_the_line_by_Å": 1.01, "bonded_to": "3 Si and 1 F", "its_shortest_bond_Å": 1.6, "Bader_charge_e": 0.87}, {"atom": "Si", "depth_Å": 2.35, "off_the_line_by_Å": 1.19, "bonded_to": "4 Si", "its_shortest_bond_Å": 2.33}, {"atom": "Si", "depth_Å": 3.59, "off_the_line_by_Å": 0.86, "bonded_to": "4 Si", "its_shortest_bond_Å": 2.33}], "outcome_in_r²SCAN": "The Ar is reflected, and keeps 1.77 eV (2.4% of its energy). Knocked out through the back: Si. The impact reaches the slab's back, so the slab wasn't relaxed.", "the_trajectory_in_r²SCAN": {"fs": 530, "steps": 291, "the_projectile's_greatest_depth_Å": 0.74, "its_closest_approaches_Å": {"F": 1.15, "Si": 1.97}, "falls_to_a_lower_electronic_state": ["0.35 eV at 84 fs, of which 0.14 went back into motion"], "what_came_clear": [{"what": "Si", "through": "the back", "clear_after_fs": 119, "from_depths_Å": [6.2], "kinetic_energy_far_away_eV": 18.5, "degrees_from_the_normal": 56, "cost_of_the_rest_of_its_way_when_taken_out_eV": 0.07}, {"what": "Ar", "through": "the top", "clear_after_fs": 470, "kinetic_energy_far_away_eV": 1.77, "degrees_from_the_normal": 22, "turned_by_degrees": 158, "cost_of_the_rest_of_its_way_when_taken_out_eV": 0.01}], "greatest_kinetic_energy_of_one_of_the_slab's_atoms_eV": {"Si": {"in_the_trajectory": 49.04, "from_a_head-on_collision_of_two_free_atoms": 72.72}, "F": {"in_the_trajectory": 59.06, "from_a_head-on_collision_of_two_free_atoms": 65.53}}, "where_the_energy_is_at_the_end_eV": {"the_motion_of_all_that_left": 20.27, "the_motion_of_all_that_stayed": 4.69, "potential_energy": 16.65, "taken_up_by_friction": 33.29, "lost_in_changes_of_electronic_state": 0.31, "lost_by_the_total's_error": -0.2}, "some_steps": {"columns": ["fs", "the projectile's depth, Å", "its kinetic energy, eV", "its nearest atom, Å", "the slab's kinetic energy, eV", "the potential energy, eV"], "rows": [[0.7, -4.2, 75.01, "F 3.22", 0.0, -0.01], [4.1, -3.55, 74.85, "F 2.57", 0.0, 0.15], [7.5, -2.9, 72.72, "F 1.93", 0.03, 2.21], [11.0, -2.27, 58.84, "F 1.38", 1.65, 14.46], [13.9, -1.83, 34.04, "F 1.15", 13.33, 27.71], [15.6, -1.64, 20.92, "F 1.20", 28.43, 25.66], [24.9, -1.03, 6.07, "Si 1.97", 61.67, 7.27], [38.2, -0.44, 3.14, "Si 2.15", 59.6, 12.24], [152.0, 0.71, 0.22, "F 2.46", 7.05, 27.42], [302.0, -0.82, 1.2, "F 2.90", 7.39, 19.65], [377.0, -2.49, 1.63, "Si 3.31", 6.71, 17.86], [464.0, -4.81, 1.78, "F 3.52", 6.03, 16.37], [506.0, null, null, null, 4.98, 16.73]]}}, "the_hardest_collision": {"about": "The step with the greatest force on the projectile, before anything had left. Its potential energy counts from the slab at rest and the projectile far away, and is a single point in each method on r²SCAN's structures. ", "fs": 13.9, "depth_Å": -1.83, "nearest_atom": "F", "distance_Å": 1.15, "r²SCAN_force_eV_per_Å": 74.0, "the_projectile's_kinetic_energy_eV": 34.04, "potential_energy_eV": {"r²SCAN": 27.71, "r²SCAN+rVV10": 27.57, "PBEsol": 26.65, "RPBE": 27.97}, "the_methods'_spread": "1.32 eV, which is 2% of the impact's energy", "potential_energy_in_tests_eV": {"r²SCAN with a cutoff of 600 eV": 27.48}}, "starting_structure": {"about": "36 atoms at and beneath the first contact, relaxed in r²SCAN. All places are in Cartesian Å, with x and y from the aim, and z from the host's top. The line of flight crosses x = y = 0 at z = 0.95.", "cell": [[10.872, 10.872, 0.0], [-10.872, 10.872, 0.0], [0.0, 0.0, 24.9]], "r²SCAN_gap_on_these_k-points_eV": 1.62, "atoms": ["F -0.09 -0.03 0.98", "F -3.01 -2.31 0.95", "F 2.88 2.87 0.78", "F 3.15 -0.63 0.70", "F 0.73 4.20 0.59", "F 0.62 -3.53 0.53", "F -4.97 2.04 0.50", "F -1.89 4.01 0.39", "F 3.74 -3.18 0.37", "F -5.09 -1.05 0.35", "F 5.78 -1.05 0.35", "Si 1.49 2.94 0.00", "Si 0.55 0.85 -0.19", "Si -3.69 -1.52 -0.23", "F -2.87 -0.18 -0.53", "Si 2.64 -0.28 -0.78", "F -0.92 -2.01 -0.81", "Si -2.44 4.84 -0.85", "Si 0.21 -3.15 -0.96", "F 4.55 3.63 -1.01", "Si -5.32 2.36 -1.02", "Si 4.38 0.67 -2.12", "Si -0.91 -4.82 -2.14", "Si 1.87 -2.02 -2.16", "Si -3.61 3.38 -2.23", "Si -4.09 -2.52 -2.29", "Si -0.28 1.16 -2.35", "Si 1.41 2.91 -2.37", "Si -2.17 2.04 -3.48", "Si -2.28 -3.44 -3.51", "Si 3.27 -3.35 -3.51", "Si 0.45 4.71 -3.52", "Si 0.55 -0.66 -3.59", "Si 3.17 2.01 -3.61", "Si -0.92 -2.01 -4.83", "Si 1.87 0.65 -5.00"]}, "run_times": ["r²SCAN relaxation in VASP (176 atoms): 3,871 s on 32 vCPUs (AMD EPYC).", "single points of a free atom or molecule in VASP, in several spin states (r²SCAN), 3 runs (1 atoms): 32 to 36 s each on 16 vCPUs (AMD EPYC, Intel Xeon).", "a leg of a r²SCAN trajectory in VASP, 9 runs (177 atoms): 4,668 to 8,508 s each on 32 vCPUs (AMD EPYC, Intel Xeon).", "single points in VASP (r²SCAN, r²SCAN+rVV10, PBEsol, RPBE), 2 runs (176 to 177 atoms): 600 to 1,117 s each on 32 vCPUs (AMD EPYC, Intel Xeon).", "single points of a free atom or molecule in VASP, in several spin states (r²SCAN, r²SCAN+rVV10, PBEsol, RPBE) (1 atoms): 54 s on 16 vCPUs (AMD EPYC).", "r²SCAN single point in VASP, with Bader's charges by critic2 (176 atoms): 1,008 s on 32 vCPUs (AMD EPYC).", "single point in VASP (r²SCAN), 2 runs (176 to 177 atoms): 508 to 718 s each on 32 vCPUs (AMD EPYC, Intel Xeon)."]}